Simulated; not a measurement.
{"property": "nucleation of a metal on a surface: a small cluster, flat against heaped", "metal": "Ta", "atoms": 3, "substrate": "bare ZrN(100)", "series": ["Ta clusters on bare ZrN(100), by the number of atoms", "Clusters of 3 atoms on bare ZrN(100), by the metal", "Clusters of 3 Ta atoms, by the substrate"], "slab": "The slab was cut from the bulk crystal, with 4 atomic layers. The lowest 2 are held at the bulk's places. Its cell has 104 atoms. ", "method": "Plane-wave PAW DFT, with a dipole correction, a 3×3 k-mesh and 0.15 eV of Gaussian smearing, from which the energies are extrapolated to none. r²SCAN+rVV10 (cutoff 510 eV) chose the structures. RPBE (510 eV) and PBEsol (510 eV) relaxed those again wherever they give a value, with no wider search. All are on r²SCAN+rVV10's lattice. In the DFT code each final energy had a search for lower electronic states with collinear spins, which doesn't try every magnetic order. There is no spin–orbit, zero-point or thermal term, and no vibrations were calculated. The free atom is in each method's lowest state, which needn't be the real atom's.", "search": "The learned potentials PET-MAD-S v1.6.0 and PET-OMat-S v1.0.0 (with D3) and a third one relaxed 370 random, grown and altered starts, and any that split or came within 4.3 Å of its periodic image was dropped. r²SCAN+rVV10 at 450 eV on a 2×2 k-mesh shifted off Γ began to relax 8 of their low structures, and went on with 2, of which 1 had the full settings. A potential also chose some of the relaxations' steps, but every structure here ends on DFT's own forces (at most 0.06 eV/Å, or 0.08 in the other relaxed methods).", "definitions": "A cluster is heaped if an atom sits on top of others, or stands over 1.2 Å above one and clearly further from the slab, so an upright one counts. Any other is called flat, and can be tilted, puckered or even three-dimensional. Either may be a saddle. One under which a bond of the slab has parted counts apart, as reacted. Reactions, alloying and defects weren't searched for. But for their difference, the energies are of the lower of flat and heaped, and a positive binding is a gain.", "known_errors": "This method missed our own marks against measurements. In r²SCAN+rVV10, dimers' binding on metals had a median error of 47% (0.09 eV; always guessing the measured median gives 34%), too strong in 6 of 14, with the right sign in 10 of 11 changes over 0.1 eV. Lone atoms' binding, nearly all on metals, had a median error of 26% (0.53 eV; always guessing the measured median gives 15%), too strong in 21 of 26, with the right sign in 48 of 62 changes over 0.1 eV. Whether the flat cluster of six is the lower gave the observed wetting in 50 of 59 pairs, and wrongly said 'wets' in 9 and 'does not wet' in 0, while guessing that metals alone are wetted gets 50. No nitride, silica or passivated face was among these. A search of twice the effort from another seed, on 25 random pairs of this sort, ended over 0.1 eV lower for 8 of 129 structures and as much higher for 1 (by at most 1.2 eV, or 11% of that one's binding against free atoms). It found 6 forms that the first hadn't, and missed 3. With a denser mesh (and a metal one layer thicker) or a wider sheet, the binding per atom of 12 clusters of four against free atoms moved by at most 0.09 eV (2%). Heaped less flat moved by at most 0.11 eV (10% of its mean size), but for one case whose new search missed the lowest heap, by 2.0 eV.", "energies_eV": {"binding per atom, against lone adatoms": {"r²SCAN+rVV10": 1.23, "RPBE": 1.23, "PBEsol": 1.35}, "binding of the last atom, against a lone adatom": {"r²SCAN+rVV10": 1.67, "RPBE": 1.54, "PBEsol": 1.68}, "energy per atom over the bulk metal": {"r²SCAN+rVV10": 2.26, "RPBE": 2.27, "PBEsol": 2.3}, "binding per atom, against free atoms": {"r²SCAN+rVV10": 6.05, "RPBE": 5.21, "PBEsol": 6.64}}, "agreement_on_the_sign": {"binding per atom, against lone adatoms": "all 3 methods agree"}, "forms_not_found": {"heaped": "The potentials' search gave no heaped structure, so DFT tried none."}, "structures_in_r²SCAN+rVV10": {"surface_cell_ang": [[11.67, 0.0], [0.0, 11.67]], "flat": {"shape": "planar", "raised_atoms": 0, "distances_between_neighbours_ang": [2.62, 2.62], "each_atom's_nearest_in_the_slab_ang": ["N 2.02", "N 2.04", "N 2.02"], "heights_over_the_clean_slab's_highest_atom_but_H_ang": [1.92, 1.89, 1.91], "largest_move_of_a_slab_atom_but_H_ang": 0.19, "bader_charge_e": -0.06, "atoms'_Hirshfeld_moments_muB": [0.7, 0.5, 0.7], "moment_of_the_cell_muB": 2.6, "work_function_eV": 3.17, "binding_within_the_cluster_lifted_off_and_frozen_eV": 6.32, "binding_of_that_frozen_cluster_to_the_slab_eV": 11.82, "distance_to_its_periodic_image_ang": 7.9, "atoms_from_its_middle_ang": ["Ta -0.19 -2.02 0.01", "Ta 1.16 0.23 -0.02", "Ta -0.96 1.78 0.01"], "nearest_slab_atoms_ang": ["N -1.17 2.10 -1.97", "N -0.28 -2.39 -1.97", "N 1.50 0.30 -2.02", "Zr -0.89 -0.18 -2.02", "Zr 2.04 -2.00 -1.93", "Zr 1.12 2.63 -1.93", "Zr -2.58 -2.87 -1.95", "Zr -3.50 1.65 -1.95", "Zr 0.18 -4.66 -1.94", "Zr -1.65 4.36 -1.94", "Zr 3.80 0.76 -1.95"]}}, "lone_adatom": {"binding_against_the_free_atom_eV": {"r²SCAN+rVV10": 4.81, "RPBE": 3.98, "PBEsol": 5.29}, "in_r²SCAN+rVV10": {"each_atom's_nearest_in_the_slab_ang": ["N 1.95"], "heights_over_the_clean_slab's_highest_atom_but_H_ang": [1.81], "largest_move_of_a_slab_atom_but_H_ang": 0.13, "bader_charge_e": -0.22, "atoms'_Hirshfeld_moments_muB": [0.0], "moment_of_the_cell_muB": 0.0, "work_function_eV": 2.49}}, "free_atom's_unpaired_electrons": {"r²SCAN+rVV10": 3.0, "RPBE": 3.0, "PBEsol": 3.0}, "bulk_metal_cohesive_energy_eV": {"r²SCAN+rVV10": 8.3, "RPBE": 7.48, "PBEsol": 8.93}, "clean_slab_in_r²SCAN+rVV10": {"work_function_eV": 2.29}, "other_runs": "Those of the lone adatom, the clean slab and the other references are in this pair's record of two atoms, and each smaller cluster's in its own.", "run_times": ["relaxations with a learned potential, and not DFT, 3 runs (107 atoms): 1 to 8 s each on one shared H100.", "search for a cluster's structures on the learned potential PET-MAD-S v1.6.0 (107 atoms): 276 s on 8 vCPUs (Intel Xeon).", "search for a cluster's structures on the learned potential PET-OMat-S v1.0.0 (107 atoms): 558 s on 8 vCPUs (AMD EPYC).", "r²SCAN+rVV10 points of a first look at a cluster, in the DFT code, 4 runs (107 atoms): 122 to 313 s each on 8 vCPUs (AMD EPYC, AMD EPYC 9755).", "r²SCAN+rVV10 points of a first look at a cluster (first steps chosen on PET-OMat-S v1.0.0, corrected to them), in the DFT code, 2 runs (107 atoms): 174 to 245 s each on 8 vCPUs (AMD EPYC 9755).", "r²SCAN+rVV10 points of a first look at a cluster (first steps chosen on PET-MAD-S v1.6.0, corrected to them), in the DFT code, 2 runs (107 atoms): 147 to 274 s each on 8 vCPUs (AMD EPYC, Intel Xeon).", "r²SCAN+rVV10 points that relax a cluster (first steps chosen on PET-MAD-S v1.6.0, corrected to them), in the DFT code (107 atoms): 926 s on 8 vCPUs (Intel Xeon).", "r²SCAN+rVV10 points that relax a cluster (first steps chosen on PET-OMat-S v1.0.0, corrected to them), in the DFT code (107 atoms): 180 s on 8 vCPUs (Intel Xeon).", "r²SCAN+rVV10 points that relax a cluster, with the search for lower states (first steps chosen on PET-MAD-S v1.6.0, corrected to them), in the DFT code (107 atoms): 4,991 s on 32 vCPUs (AMD EPYC).", "RPBE points that relax a cluster, with the search for lower states (first steps chosen on PET-MAD-S v1.6.0, corrected to them), in the DFT code (107 atoms): 1,135 s on 32 vCPUs (AMD EPYC).", "PBEsol points that relax a cluster, with the search for lower states (first steps chosen on PET-MAD-S v1.6.0, corrected to them), in the DFT code (107 atoms): 681 s on 32 vCPUs (AMD EPYC).", "r²SCAN+rVV10 single points of a cluster lifted off its slab, with the search for lower states, in the DFT code (3 atoms): 1,081 s on 8 vCPUs (Intel Xeon)."]}